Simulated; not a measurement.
{"formula": "Nb2W4Si5", "space_group": "Ibam", "property": "plasma frequency and Fermi velocity", "method": {"name": "r²SCAN", "program": "The DFT code and BoltzTraP2 26.3.1", "known_error": "In our tests on 28 metals, its plasma frequencies missed the measured ones by 13% in the median and were mostly too high, most of all in the magnets Fe and FeSn, at 1.7 and 2.6 times the measured."}, "notes": ["BoltzTraP2 interpolated the bands from 2002 irreducible k-points. The sums over the Fermi surface are at 300 K, without spin–orbit coupling. The plasma frequency is Drude's, unscreened. All electrons are taken to have one mean free path λ, which isn't calculated. Correlations that make electrons heavier are left out."], "values": {"plasma_frequency_eV": 2.91, "rms_fermi_velocity_1e5_m_per_s": 2.9, "resistivity_times_mean_free_path_1e-16_ohm_m2": 18.0, "lowest_plasma_frequency_eV": 1.94, "highest_plasma_frequency_eV": 3.72, "resistivity_times_mean_free_path_along_best_axis_1e-16_ohm_m2": 11.9, "resistivity_times_mean_free_path_along_worst_axis_1e-16_ohm_m2": 33.3}, "structure": {"cell": {"a": 7.752, "b": 16.297, "c": 5.095}, "sites": [["Nb", "8j", 0.1202, 0.1426, 0], ["W", "8g", 0, 0.3081, 0.25], ["W", "8j", 0.2475, 0.4385, 0], ["Si", "4a", 0, 0, 0.25], ["Si", "8j", 0.0801, 0.5633, 0], ["Si", "8j", 0.2048, 0.788, 0]], "relaxed_in": "r²SCAN", "starting_structure": "a guess, made by putting other elements into another crystal's structure, and relaxing or resizing it with learned potentials"}, "ground_state": {"method": "r²SCAN", "program": "dft", "energy_above_hull_meV_per_atom": 56, "magnetic_order": "none"}, "notes_on_the_results": {"notes": ["The plasma frequency is 3.72 eV along c, 2.80 along a and 1.94 along b, with a root mean square of 2.91. On their own k-mesh, these sums have 0.56 states per eV and atom at the Fermi level.", "The resistivity times λ is 11.9 × 10⁻¹⁶ Ω m² along c, 19.1 along a and 33.3 along b, with a harmonic mean of 18.0."]}, "run_times": {"this_property": ["r²SCAN single point with band energies, 11 runs (22 atoms, 135 k-points): from 33 s (bands at 50 k-points) to 1.9 min (bands at 668 k-points) on 16 vCPUs (Intel Xeon), summing to 12 min.", "BoltzTraP2, band interpolation and Boltzmann transport, 5 runs (22 atoms): from 3 s (10 bands, 50 irreducible k-points) to 28 s (11 bands, 2,002 irreducible k-points) on 4 vCPUs (AMD EPYC), summing to 46 s.", "Together these used 3.1 vCPU-hours."]}}